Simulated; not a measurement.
{"formula": "Sr3SbAs", "space_group": "Pmmn", "property": "effective masses", "method": {"name": "r²SCAN+rVV10 without spin–orbit coupling or phonons, as the bare bands' conductivity masses, averaged over each edge's carriers at 300 K", "program": "The DFT code and BoltzTraP2 26.3.1", "known_error": "In our tests against HSE06 with spin–orbit coupling, r²SCAN's mean masses were 8% off for the electrons of 12 semiconductors and 13% off for the holes of nine, which were mostly too light."}, "notes": ["A carrier's mass is the harmonic mean over directions.", "The distance to the next band is the least at one k-point, among the states within 0.1 eV of the edge.", "Spin–orbit coupling on its heavy atoms can change the masses markedly.", "Coordinates of k are in the reciprocal axes of the conventional cell.", "The remaining notes are on the crystal's structure and ground state.", "Without spin–orbit coupling, a narrow gap in r²SCAN+rVV10 of a compound of Sb, Te, Hg or Tl can be too wide as well as too narrow."], "caution": "The crystal's structure or ground state is in some doubt; see the notes after the results.", "values": {"electron_mass_mₑ": 0.55, "electron_masses_by_direction_mₑ": {"along a": 0.36, "along c": 0.68, "along b": 0.81}, "electron_density_of_states_mass_mₑ": 0.56, "effective_density_of_conduction_states_at_300_K_per_cm3": 1.1e+19, "conduction_bottom_at": "Γ", "distance_to_the_next_conduction_band_eV": 0.32, "hole_mass_mₑ": 0.88, "hole_masses_by_direction_mₑ": {"along b": 0.37, "along a": 1.8, "along c": 9.4}, "hole_density_of_states_mass_mₑ": 1.6, "effective_density_of_valence_states_at_300_K_per_cm3": 5.2e+19, "valence_top_at": "zone-boundary point k = (0, 0, 0.5)", "distance_to_the_next_valence_band_eV": 0.04}, "structure": {"origin_choice": 2, "cell": {"a": 4.754, "b": 7.61, "c": 9.713}, "sites": [["Sr", "2a", 0.25, 0.25, 0.0696], ["Sr", "4e", 0.25, 0.0146, 0.6615], ["Sb", "2b", 0.25, 0.75, 0.1514], ["As", "2a", 0.25, 0.25, 0.393]], "relaxed_in": "r²SCAN+rVV10", "starting_structure": "a guess, made by putting other elements into another crystal's structure, and relaxing or resizing it with learned potentials"}, "ground_state": {"method": "r²SCAN+rVV10", "program": "dft", "energy_above_hull_meV_per_atom": 6, "magnetic_order": "none"}, "notes_on_the_results": {"notes": ["The remaining notes are on the crystal's structure and ground state.", "Only estimates put some other structures of this formula higher, so one may still be lower. They rest partly on a stored DFT result in the DFT code's r²SCAN, shifted by a fit to the scale of the DFT code's r²SCAN+rVV10, and partly on a structure that a learned potential relaxed, and DFT didn't."]}, "run_times": {"this_property": ["r²SCAN+rVV10 single point with band energies, 6 runs (10 atoms, 45 k-points): from 11 s (bands at 36 k-points) to 18 s (bands at 320 k-points) on 16 vCPUs (AMD EPYC), summing to 84 s.", "BoltzTraP2, band interpolation and Boltzmann transport (10 atoms, 6 bands, 690 irreducible k-points): 12 s on 4 vCPUs (Intel Xeon).", "Together these used 23 vCPU-minutes."]}}